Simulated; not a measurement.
{"series": "Clean interfaces of conductors with Si-terminated 3C-SiC(111)", "what_changes": "the wire, with the strain and turn that fit the partner to it", "about": "These values are gathered from the members' own records, and the series may have further members that aren't given here. A pair of members is compared in the methods that have both. The methods disagree on it if two put it in opposite orders, each by more than any stated margin, and it's otherwise too close to tell if one is within that margin. Signs are counted likewise. A percentage is null where the mean size is within the margin. Agreement between methods doesn't show that they're right.", "quantities": [{"quantity": "the work of adhesion, in J/m²", "methods_and_checks": ["The other methods are single points on those structures, scaled to their own volumes of the wire. This sort missed its lab check, of works of adhesion. Differences between pairs were off by 1.35 J/m², or 143% of their measured size. Ours was the weakest of the one to three interfaces that we calculated for a pair. Those are at 0 K, and their bare faces can be far more reactive than real ones, while most measurements were made hot."], "members": [{"member": "coincidence interface of Al3Sc(111) with Si-terminated 3C-SiC(111)", "note": "The partner is strained by up to 4.1%, which a thick film wouldn't be. For the parted cell the DFT code warned of changed_order (in r²SCAN, r²SCAN+rVV10, PBEsol and RPBE) and unconfirmed_state (in RPBE).", "r²SCAN": 2.43, "r²SCAN+rVV10": 2.79, "PBEsol": 2.82, "RPBE": 2.15}, {"member": "coincidence interface of Si-terminated NiSi2(111) with Si-terminated 3C-SiC(111)", "note": "For the parted cell the DFT code warned of changed_order (in r²SCAN, r²SCAN+rVV10, PBEsol and RPBE). For the parted cell with a perfect face the DFT code warned of changed_order (in r²SCAN, r²SCAN+rVV10, PBEsol and RPBE).", "r²SCAN": 2.63, "r²SCAN+rVV10": 3.04, "PBEsol": 2.91, "RPBE": 2.23}, {"member": "coincidence interface of C54 TiSi2(001) with Si-terminated 3C-SiC(111)", "note": "For the parted cell the DFT code warned of changed_order (in r²SCAN, r²SCAN+rVV10, PBEsol and RPBE) and unconfirmed_state (in r²SCAN, r²SCAN+rVV10, PBEsol and RPBE). For the cell that is parted in the wire the DFT code warned of lost_moment (in PBEsol). For the parted cell with a perfect face the DFT code warned of changed_order (in r²SCAN, r²SCAN+rVV10, PBEsol and RPBE) and unconfirmed_state (in r²SCAN, r²SCAN+rVV10, PBEsol and RPBE).", "r²SCAN": 2.8, "r²SCAN+rVV10": 3.23, "PBEsol": 3.27, "RPBE": 2.49}, {"member": "coincidence interface of Si-terminated CoSi2(111) with Si-terminated 3C-SiC(111)", "note": "For the parted cell the DFT code warned of changed_order (in r²SCAN, r²SCAN+rVV10, PBEsol and RPBE).", "r²SCAN": 2.98, "r²SCAN+rVV10": 3.42, "PBEsol": 3.29, "RPBE": 2.56}, {"member": "coincidence interface of NiAl(110) with Si-terminated 3C-SiC(111)", "note": "For the parted cell the DFT code warned of changed_order (in r²SCAN, r²SCAN+rVV10, PBEsol and RPBE). For the parted cell with a perfect face the DFT code warned of changed_order (in r²SCAN, r²SCAN+rVV10, PBEsol and RPBE) and unconfirmed_state (in r²SCAN and r²SCAN+rVV10).", "r²SCAN": 3.04, "r²SCAN+rVV10": 3.48, "PBEsol": 3.41, "RPBE": 2.63}, {"member": "coincidence interface of tetragonal MoSi2(110) with Si-terminated 3C-SiC(111)", "r²SCAN": 3.28, "r²SCAN+rVV10": 3.77, "PBEsol": 3.77, "RPBE": 2.97}, {"member": "coincidence interface of Cu(111) with Si-terminated 3C-SiC(111)", "note": "For the parted cell the DFT code warned of changed_order (in r²SCAN, r²SCAN+rVV10, PBEsol and RPBE).", "r²SCAN": 3.3, "r²SCAN+rVV10": 3.83, "PBEsol": 3.7, "RPBE": 2.64}, {"member": "coincidence interface of CoAl(110) with Si-terminated 3C-SiC(111)", "note": "The superlattice has an electronic state 1.81 eV below the one in which it was relaxed. The works take that state, with no new relaxation. For the superlattice the DFT code warned of changed_order (in r²SCAN+rVV10), lost_moment (in PBEsol and RPBE) and unconfirmed_state (in r²SCAN+rVV10). For the parted cell the DFT code warned of changed_order (in RPBE), lost_moment (in PBEsol and RPBE), unconfirmed_state (in RPBE) and unfinished_search (in r²SCAN and r²SCAN+rVV10). For the cell that is parted in the wire the DFT code warned of changed_order (in RPBE), lost_moment (in PBEsol and RPBE) and unconfirmed_state (in r²SCAN, r²SCAN+rVV10, PBEsol and RPBE).", "r²SCAN": 3.33, "r²SCAN+rVV10": 3.8, "PBEsol": 3.94, "RPBE": 3.05}, {"member": "coincidence interface of tetragonal WSi2(110) with Si-terminated 3C-SiC(111)", "r²SCAN": 3.45, "r²SCAN+rVV10": 3.95, "PBEsol": 3.92, "RPBE": 3.14}, {"member": "coincidence interface of Mo(110) with Si-terminated 3C-SiC(111)", "note": "For the parted cell the DFT code warned of changed_order (in r²SCAN, r²SCAN+rVV10, PBEsol and RPBE). For the cell that is parted in the wire the DFT code warned of lost_moment (in PBEsol and RPBE) and unconfirmed_state (in r²SCAN and r²SCAN+rVV10). For the parted cell with a perfect face the DFT code warned of changed_order (in r²SCAN, r²SCAN+rVV10, PBEsol and RPBE).", "r²SCAN": 3.71, "r²SCAN+rVV10": 4.25, "PBEsol": 4.23, "RPBE": 3.32}, {"member": "coincidence interface of RuAl(110) with Si-terminated 3C-SiC(111)", "note": "For the parted cell the DFT code warned of changed_order (in r²SCAN, r²SCAN+rVV10, PBEsol and RPBE) and unconfirmed_state (in PBEsol and RPBE). For the cell that is parted in the wire the DFT code warned of lost_moment (in PBEsol) and unconfirmed_state (in PBEsol).", "r²SCAN": 3.78, "r²SCAN+rVV10": 4.27, "PBEsol": 4.19, "RPBE": 3.31}, {"member": "coincidence interface of Ru(0001) with Si-terminated 3C-SiC(111)", "note": "For the parted cell the DFT code warned of unconfirmed_state (in PBEsol). For the cell that is parted in the wire the DFT code warned of lost_moment (in PBEsol).", "r²SCAN": 4.11, "r²SCAN+rVV10": 4.69, "PBEsol": 4.55, "RPBE": 3.58}, {"member": "coincidence interface of Rh(111) with Si-terminated 3C-SiC(111)", "note": "For the parted cell the DFT code warned of changed_order (in r²SCAN+rVV10).", "r²SCAN": 4.39, "r²SCAN+rVV10": 4.98, "PBEsol": 4.82, "RPBE": 3.76}, {"member": "coincidence interface of Ir(111) with Si-terminated 3C-SiC(111)", "note": "For the cell that is parted in the wire the DFT code warned of lost_moment (in PBEsol).", "r²SCAN": 4.42, "r²SCAN+rVV10": 5.03, "PBEsol": 4.77, "RPBE": 3.81}], "agreement": {"margin": 0.05, "all methods": {"on_each_member's_sign": {"agree": 14, "disagree": 0}, "on_each_pair's_order": {"agree": 83, "disagree": 1, "too_close_to_tell": 7}}, "r²SCAN+rVV10 against r²SCAN": {"on_each_member's_sign": {"agree": 14, "disagree": 0}, "on_each_pair's_order": {"agree": 86, "disagree": 0, "too_close_to_tell": 5}, "mean_difference": 0.491, "mean_absolute_difference_as_percent_of_the_mean_size": 14.4, "mean_absolute_difference_in_changes_between_members_as_percent_of_their_mean_size": 11.8}, "PBEsol against r²SCAN": {"on_each_member's_sign": {"agree": 14, "disagree": 0}, "on_each_pair's_order": {"agree": 84, "disagree": 0, "too_close_to_tell": 7}, "mean_difference": 0.424, "mean_absolute_difference_as_percent_of_the_mean_size": 12.5, "mean_absolute_difference_in_changes_between_members_as_percent_of_their_mean_size": 13.7}, "RPBE against r²SCAN": {"on_each_member's_sign": {"agree": 14, "disagree": 0}, "on_each_pair's_order": {"agree": 85, "disagree": 0, "too_close_to_tell": 6}, "mean_difference": -0.429, "mean_absolute_difference_as_percent_of_the_mean_size": 12.6, "mean_absolute_difference_in_changes_between_members_as_percent_of_their_mean_size": 20.9}}}]}